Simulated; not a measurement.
{"subject": "a clean grain boundary", "material": "NiSi2 (fluorite)", "boundary": "Σ5 (001) twist boundary", "method": "Plane-wave PAW DFT in our DFT code, at 0 K, without vibrations or spin–orbit coupling. The cell is a periodic bicrystal of 159 atoms, with two equivalent boundaries about 15 Å apart. r²SCAN relaxed its atoms (to 0.01 eV/Å, from a shaken start in place of the program's test for saddles) and its third vector, with the other two held at r²SCAN's bulk lattice. The boundary's energy is the bicrystal's excess over the perfect crystal, on the same k-points in the plane. The work of separation is the energy to part one boundary into two faces in the same repeat, so it has no plastic work and no larger reconstruction. The faces are as the cut leaves them, and may keep part of the boundary. r²SCAN relaxed the faces on a coarser mesh, and their energy is on the bicrystal's. The values in PBEsol and RPBE are single points on r²SCAN's structures, scaled evenly to each method's own bulk volume. The bicrystal's mesh has 50 k-points, a Gaussian smearing of 0.15 eV is extrapolated to none, and the smooth cutoff's middle is 480 eV in r²SCAN, 450 eV in PBEsol and 450 eV in RPBE. The search for lower electronic states was on for these energies.", "search": "Potentials only proposed the structures. 6,410 trials, many with annealing, varied the grains' slide and the boundary's number of atoms, in one coincidence cell alone, at the crystal's own composition. Most ran on the learned potential NEP89, and the learned potential PET-MAD ranked the best. The first two searches, which were independent, did not end on the same energy. r²SCAN relaxed 4 candidates, and this is the lowest that ended soundly, or the simplest within 0.003 J/m² plus 0.7% of it. The cut is the weakest that the potential found among 117 flat and wavy ones, with the two weakest compared in r²SCAN.", "lab_check": "Our energies of conducting compounds' boundaries have no lab check, as we found no usable measurement.", "our_tests": "These are of samples from all our crystals. Of 62 boundaries searched again, about three times as long and from other seeds, 4 fell by 3 to 5% in energy and no other by over 1%. In 30, grains 1.7 times as thick changed the energy by 1.3% on average (at most 6.5%), and the excess volume by 0.03 Å (10% of its mean). Relaxing 13 again, with no symmetry and the program's own tolerances and test for saddles, left 12 within 0.5%, while one grain of the other transformed. On six, VASP's r²SCAN was within 3% of our DFT code's in the work of separation, and in the energy within 4%, or 0.003 J/m² for a twin of 0.02.", "doubts": ["Its work of separation is an upper bound, as a larger repeat or a further search may find a weaker cut.", "Some of these results are doubtful; see the notes after them."], "geometry": {"disorientation_deg": 36.9, "lower_grain's_directions": {"x": "[310]", "y": "[-130]"}, "r²SCAN_lattice_constants_A": [5.386, 5.386, 5.386], "in_series": ["twist on (001), at 36.9° (the twist angle)"]}, "boundary_energy_J_m2": {"r²SCAN": 0.987, "PBEsol": 0.964, "RPBE": 0.86}, "work_of_separation_J_m2": {"r²SCAN": 2.41, "PBEsol": 2.71, "RPBE": 1.82}, "agreement": "The methods agree on the sign of the boundary's energy, and span 13% of r²SCAN's value. The methods agree on the sign of the work of separation, and span 37% of r²SCAN's value.", "r²SCAN_form": {"about": "A bond joins unlike atoms within 2.92 Å, so any between like atoms go uncounted. An atom is disturbed if its nearest shells, of twelve or more atoms, lie, as a root mean square, over a tenth of the shortest bond from their places in either grain. A hole's radius is the distance from its middle to the nearest nucleus. Counts are for one boundary.", "excess_volume_A3_per_A2": 0.32, "repeat_in_coincidence_cells": 1, "repeat's_area_A2": 72.5, "the_boundary's_plane_is": "no mirror or glide plane", "disturbed_atoms_per_nm2": 56.5, "net_bonds_missing_per_nm2": 11.0, "bonds_cut_in_separation_per_nm2": 17.9, "shortest_distances_A": {"bicrystal": {"Ni–Ni": 2.6, "Ni–Si": 2.24, "Si–Si": 2.45}, "bulk": {"Ni–Ni": 3.81, "Ni–Si": 2.33, "Si–Si": 2.69}}, "roomiest_hole's_radius_A": {"bicrystal": 2.56, "bulk": 2.33}}, "r²SCAN_sites": {"about": "The 12 most disturbed of the boundary's unlike sites, and then the bulk's.", "columns": ["element", "height_over_the_boundary_A", "in_each_repeat", "bonds", "shortest_bond_A", "mean_bond_A", "voronoi_volume_A3", "bader_charge_e"], "rows": [["Si", 0.35, 2, 3, 2.28, 2.34, 14.7, 0.3], ["Si", 0.26, 2, 4, 2.32, 2.34, 17.3, 0.43], ["Si", 0.28, 2, 3, 2.26, 2.37, 16.1, 0.3], ["Si", 0.29, 2, 4, 2.24, 2.38, 14.8, 0.43], ["Ni", -1.14, 2, 7, 2.24, 2.29, 11.3, -1.05], ["Ni", -1.0, 2, 7, 2.28, 2.36, 12.5, -0.72], ["Ni", 1.63, 2, 7, 2.26, 2.29, 11.5, -1.01], ["Ni", 1.52, 2, 7, 2.24, 2.34, 12.2, -0.81], ["Ni", 1.64, 1, 8, 2.28, 2.35, 11.3, -0.87], ["Si", -2.22, 2, 3, 2.35, 2.37, 14.8, 0.3], ["Si", -2.32, 2, 3, 2.26, 2.33, 15.2, 0.37], ["Si", -2.36, 1, 4, 2.33, 2.35, 14.6, 0.44], ["Ni", "bulk", null, 8, 2.33, 2.33, 11.0, -0.98], ["Si", "bulk", null, 4, 2.33, 2.33, 14.0, 0.49]]}, "r²SCAN_other_forms": [{"repeat_in_coincidence_cells": 1, "boundary_energy_J_m2": 1.036, "excess_volume_A3_per_A2": 0.25}, {"repeat_in_coincidence_cells": 1, "boundary_energy_J_m2": 1.044, "excess_volume_A3_per_A2": 0.2}], "r²SCAN_structure": {"about": "The relaxed bicrystal, in Cartesian Å. One boundary lies at z = 14.59, and the other at about -1.", "cell": [[8.516, 0.0, 0.0], [0.0, 8.516, 0.0], [2.561, 2.552, 29.176]], "atoms": ["Ni 0.40 1.40 0.20", "Ni 2.15 6.27 0.20", "Ni 3.81 2.84 0.34", "Ni 7.26 4.83 0.34", "Si 1.27 8.09 1.38", "Si 7.19 0.37 1.42", "Si 3.87 7.29 1.42", "Si 4.75 1.16 1.52", "Si 6.32 6.51 1.52", "Si 2.98 4.62 1.56", "Si 8.09 3.05 1.56", "Si 5.53 3.83 1.56", "Si 2.07 2.13 1.58", "Si 0.48 5.55 1.58", "Ni 2.95 0.39 2.89", "Ni 8.12 7.28 2.89", "Ni 4.66 5.58 2.90", "Ni 6.41 2.09 2.90", "Ni 1.28 3.84 2.99", "Si 5.54 3.83 4.18", "Si 6.39 6.40 4.19", "Si 4.68 1.26 4.19", "Si 1.28 8.09 4.22", "Si 2.14 2.11 4.22", "Si 0.42 5.56 4.23", "Si 3.80 7.24 4.23", "Si 8.09 2.96 4.23", "Si 2.98 4.71 4.24", "Si 7.26 0.43 4.24", "Ni 7.22 4.69 5.54", "Ni 3.85 2.98 5.54", "Ni 5.53 8.08 5.56", "Ni 8.96 1.28 5.59", "Ni 2.11 6.39 5.59", "Si 4.69 1.28 6.88", "Si 7.24 8.94 6.88", "Si 6.37 6.38 6.89", "Si 8.10 2.99 6.89", "Si 5.53 3.84 6.89", "Si 2.98 4.68 6.90", "Si 8.93 5.52 6.90", "Si 2.15 2.14 6.90", "Si 1.28 8.09 6.90", "Si 3.83 7.24 6.90", "Ni 6.40 2.13 8.19", "Ni 8.07 7.24 8.20", "Ni 2.99 8.95 8.22", "Ni 1.29 3.83 8.24", "Ni 4.66 5.54 8.24", "Si 1.26 8.09 9.55", "Si 5.53 3.81 9.55", "Si 4.71 1.28 9.55", "Si 8.95 5.56 9.55", "Si 8.10 2.95 9.56", "Si 6.38 6.40 9.56", "Si 7.24 8.94 9.57", "Si 3.84 7.26 9.59", "Si 2.13 2.11 9.59", "Si 2.98 4.68 9.61", "Ni 7.24 4.68 10.80", "Ni 2.10 6.43 10.89", "Ni 3.86 2.94 10.89", "Ni 8.92 1.24 10.89", "Ni 5.56 8.12 10.90", "Si 8.03 2.97 12.21", "Si 6.45 6.39 12.21", "Si 2.98 4.69 12.23", "Si 8.94 5.47 12.23", "Si 5.54 3.90 12.23", "Si 2.20 2.01 12.26", "Si 3.76 7.36 12.27", "Si 4.64 1.22 12.36", "Si 1.32 8.15 12.37", "Si 7.24 8.94 12.41", "Ni 1.26 3.69 13.44", "Ni 4.71 5.68 13.44", "Ni 6.36 2.25 13.58", "Ni 8.12 7.11 13.59", "Si 8.30 2.51 14.84", "Si 6.19 6.85 14.85", "Si 9.77 8.02 14.86", "Si 4.71 1.34 14.87", "Si 9.66 5.40 14.88", "Si 4.82 3.97 14.88", "Si 2.64 2.66 14.94", "Si 3.33 6.71 14.94", "Ni 6.36 2.89 16.10", "Ni 8.12 6.47 16.11", "Ni 9.78 9.84 16.21", "Ni 4.71 8.04 16.21", "Ni 2.98 4.68 16.23", "Si 7.24 4.68 17.29", "Si 8.05 2.12 17.45", "Si 6.43 7.25 17.45", "Si 4.74 3.84 17.46", "Si 9.74 5.52 17.46", "Si 8.93 8.12 17.47", "Si 5.55 9.76 17.47", "Si 2.98 8.94 17.48", "Si 2.13 2.98 17.49", "Si 3.83 6.38 17.50", "Ni 8.90 3.83 18.81", "Ni 5.59 5.53 18.81", "Ni 2.11 7.22 18.84", "Ni 3.85 2.15 18.84", "Ni 7.24 8.95 18.87", "Si 2.98 8.94 20.12", "Si 3.84 6.37 20.13", "Si 2.12 2.99 20.13", "Si 6.40 7.23 20.14", "Si 9.77 5.52 20.14", "Si 4.71 3.84 20.15", "Si 5.54 9.81 20.15", "Si 7.25 4.68 20.16", "Si 8.08 2.14 20.16", "Si 8.94 8.08 20.16", "Ni 4.68 8.08 21.45", "Ni 2.98 4.68 21.45", "Ni 9.80 9.79 21.48", "Ni 8.10 6.38 21.51", "Ni 6.39 2.99 21.52", "Si 3.83 6.39 22.81", "Si 2.14 2.99 22.81", "Si 2.99 8.93 22.81", "Si 5.53 9.78 22.81", "Si 6.37 7.23 22.81", "Si 9.82 5.55 22.82", "Si 4.67 3.84 22.82", "Si 8.96 8.08 22.83", "Si 7.23 4.69 22.84", "Si 8.10 2.13 22.84", "Ni 3.83 2.12 24.09", "Ni 7.22 8.92 24.12", "Ni 8.97 3.85 24.12", "Ni 5.49 5.54 24.15", "Ni 2.18 7.24 24.15", "Si 7.24 4.69 25.46", "Si 8.94 8.08 25.47", "Si 8.09 10.64 25.49", "Si 5.53 9.82 25.49", "Si 10.66 2.95 25.50", "Si 9.85 5.55 25.50", "Si 6.34 7.23 25.50", "Si 4.65 3.82 25.51", "Si 3.02 8.95 25.52", "Si 3.84 6.39 25.67", "Ni 8.09 6.38 26.73", "Ni 6.37 3.02 26.75", "Ni 9.82 9.75 26.75", "Ni 2.96 4.60 26.85", "Ni 4.72 8.18 26.86", "Si 7.75 4.36 28.02", "Si 8.44 8.41 28.02", "Si 6.26 7.10 28.08", "Si 9.93 5.67 28.08", "Si 6.36 9.72 28.10", "Si 9.82 3.05 28.10", "Si 4.89 4.22 28.12", "Si 2.78 8.56 28.12"]}, "notes_on_the_results": {"doubts": ["Few or none of the search's random starts led straight to this form, so a lower one may well exist."]}, "run_times": ["search for the boundary's low forms, on the learned potential NEP89 (in LAMMPS) and the learned potential PET-MAD, 4 runs: 1,499 to 1,976 s each on 16 vCPUs (AMD EPYC, Intel Xeon).", "r²SCAN relaxation of the bulk, in our DFT code (3 atoms): 19 s on 16 vCPUs (AMD EPYC).", "r²SCAN relaxation of one form of the boundary, with single points of it and of the perfect crystal, in our DFT code, 4 runs (144 to 165 atoms): 259 to 387 s each on 32 vCPUs (AMD EPYC).", "r²SCAN single points of the bicrystal and the perfect crystal, in our DFT code, 3 runs (144 to 165 atoms): 491 to 1,313 s each on 32 vCPUs (AMD EPYC).", "search for the weakest cut, on the learned potential PET-MAD (159 atoms): 183 s on 16 vCPUs (AMD EPYC).", "r²SCAN relaxation and single point of the cleaved cell, in our DFT code, 2 runs (159 atoms): 1,049 to 1,305 s each on 32 vCPUs (AMD EPYC).", "PBEsol relaxation of the bulk, in our DFT code (3 atoms): 17 s on 16 vCPUs (AMD EPYC).", "PBEsol single points of the bicrystal and the perfect crystal, in our DFT code (159 atoms): 315 s on 32 vCPUs (AMD EPYC).", "PBEsol single point of the cleaved cell, in our DFT code (159 atoms): 339 s on 32 vCPUs (AMD EPYC).", "RPBE relaxation of the bulk, in our DFT code (3 atoms): 24 s on 16 vCPUs (AMD EPYC).", "RPBE single points of the bicrystal and the perfect crystal, in our DFT code (159 atoms): 419 s on 32 vCPUs (Intel Xeon).", "RPBE single point of the cleaved cell, in our DFT code (159 atoms): 322 s on 32 vCPUs (AMD EPYC)."]}